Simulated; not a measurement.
{"material": "amorphous Ge₁₅Si₁₂Ga₅Te₆₈", "family": "chalcogenide glasses", "design": {"Ge": 15, "As": 0, "Sb": 0, "Si": 12, "Ga": 5, "chalcogens": {"Te": 100}}, "nominal_atomic_percent": {"Ge": 15, "Si": 12, "Ga": 5, "Te": 68.0}, "method": "One small cell of this glass, which a learned potential quenched from the melt. r²SCAN-D3 in the DFT code relaxed the atoms without spin, in a cell whose volume the potential had set, and HSE06 was run on the result. A gap lies between a cell's highest filled and lowest empty levels at Γ. The gap without tail states leaves about four orbitals per hundred atoms out of each band. The formation energy is from the elements' crystals, with no correction. The quench is many orders of magnitude faster than any real melt's, and the glass has no hydrogen or pores, so a deposited film may be denser or lighter. This composition may crystallise or unmix when it is really melted. In tests r²SCAN-D3 lowered the potential's resting cells by 20 to 75 meV/atom, so the potential's structures are approximate.", "check_against_measurements": "None of these values has been checked against measurements.", "atoms_in_the_cell": {"Ga": 4, "Ge": 12, "Si": 10, "Te": 55}, "shows_crystalline_order": false, "formation_energy_ev_per_atom": 0.014, "r2scan_gap_ev": 0.46, "r2scan_gap_without_tail_states_ev": 0.847, "hse06_gap_ev": 0.747, "hse06_gap_without_tail_states_ev": 1.198, "relaxation": {"converged": true, "steps": 19, "energy_change_ev": -2.386, "largest_force_left_ev_per_angstrom": 0.051}, "structure_from_the_learned_potential": {"cubic_cell_side_angstrom": 14.185, "positions_angstrom": {"Ga": [[12.511, 10.716, 10.564], [5.92, 2.753, 10.852], [2.921, 4.965, 10.03], [7.383, 1.33, 13.988]], "Ge": [[7.13, 10.72, 5.319], [1.842, 10.003, 10.196], [10.245, 2.405, 1.993], [2.971, 5.913, 4.732], [2.025, 2.519, 5.336], [10.22, 12.207, 13.084], [3.543, 11.185, 11.642], [11.838, 1.996, 0.09], [6.924, 12.771, 10.6], [0.828, 6.181, 6.082], [13.629, 13.761, 12.398], [11.223, 7.69, 5.653]], "Si": [[11.338, 5.856, 0.231], [10.289, 13.675, 4.541], [9.748, 5.844, 8.041], [11.034, 9.11, 1.838], [3.018, 11.066, 1.436], [4.073, 7.118, 1.909], [3.502, 13.244, 3.83], [14.182, 2.495, 8.941], [5.097, 4.881, 13.219], [9.422, 13.921, 6.696]], "Te": [[11.527, 1.644, 4.161], [4.314, 13.196, 10.201], [10.053, 11.529, 10.498], [1.648, 11.55, 3.506], [7.286, 12.972, 13.314], [10.051, 7.084, 12.572], [4.338, 6.996, 9.113], [5.395, 9.515, 12.447], [4.699, 10.934, 6.501], [8.281, 11.847, 7.481], [14.132, 4.044, 4.734], [7.985, 1.774, 7.097], [7.265, 8.258, 6.702], [0.581, 8.136, 11.563], [11.025, 0.566, 12.192], [2.723, 5.443, 12.654], [2.443, 8.602, 7.98], [6.193, 6.271, 0.834], [7.698, 1.498, 2.45], [10.695, 4.943, 10.181], [4.48, 13.609, 6.119], [6.896, 9.987, 10.232], [0.524, 5.01, 8.795], [2.727, 1.325, 3.055], [8.99, 3.025, 12.892], [3.87, 2.617, 9.299], [11.922, 11.786, 4.948], [7.979, 1.379, 9.874], [1.078, 0.941, 7.237], [12.222, 11.319, 2.18], [12.928, 4.214, 13.35], [12.901, 7.514, 1.317], [13.703, 8.399, 5.407], [12.808, 11.004, 13.171], [7.361, 5.31, 7.474], [9.898, 4.999, 2.118], [2.387, 12.49, 13.628], [2.695, 8.727, 0.513], [6.572, 5.27, 11.21], [0.785, 1.887, 11.245], [4.938, 2.273, 13.38], [8.616, 13.027, 2.79], [2.541, 5.156, 2.243], [11.688, 13.882, 7.876], [9.249, 9.261, 0.021], [11.041, 5.116, 6.009], [13.823, 0.479, 0.743], [12.636, 8.255, 9.761], [11.634, 2.388, 8.768], [4.638, 7.878, 4.256], [0.278, 11.946, 9.386], [9.553, 8.49, 3.786], [4.132, 3.948, 5.972], [9.903, 8.451, 7.972], [5.183, 12.057, 2.285]]}}, "structure_relaxed_by_dft": {"cubic_cell_side_angstrom": 14.185, "positions_angstrom": {"Ga": [[12.605, 10.85, 10.521], [5.992, 3.004, 10.793], [3.099, 4.836, 9.751], [7.391, 1.519, 13.933]], "Ge": [[6.386, 9.997, 5.72], [1.787, 9.837, 10.252], [10.425, 2.352, 2.223], [2.859, 5.958, 4.561], [2.242, 2.421, 5.183], [10.251, 12.587, 13.014], [3.67, 11.097, 11.565], [12.019, 2.001, 0.286], [7.12, 12.928, 10.471], [0.719, 5.82, 5.841], [13.629, 14.05, 12.485], [11.091, 7.435, 5.398]], "Si": [[11.225, 5.874, 0.491], [10.136, 13.467, 4.692], [9.884, 5.755, 7.917], [11.06, 9.221, 1.785], [2.91, 11.251, 1.327], [3.692, 7.262, 1.756], [3.655, 13.12, 3.783], [0.134, 2.43, 8.737], [5.073, 5.094, 13.126], [9.103, 13.66, 6.783]], "Te": [[11.583, 1.326, 4.331], [4.451, 13.047, 10.079], [10.191, 11.955, 10.261], [1.484, 11.883, 3.337], [7.44, 13.21, 13.275], [9.484, 6.873, 13.109], [4.393, 7.177, 9.497], [5.471, 9.608, 12.75], [4.028, 10.818, 6.777], [7.702, 11.679, 7.483], [0.035, 3.689, 4.492], [7.78, 1.542, 7.234], [6.791, 7.97, 7.88], [0.334, 8.108, 11.663], [11.186, 0.922, 12.238], [2.695, 5.488, 12.375], [2.204, 8.319, 8.077], [5.922, 6.433, 0.924], [7.928, 1.434, 2.511], [11.092, 4.896, 9.958], [4.637, 13.419, 6.03], [7.427, 10.112, 10.871], [0.685, 5.047, 8.572], [3.393, 1.367, 3.035], [8.971, 3.238, 12.896], [4.09, 2.537, 9.154], [11.794, 11.587, 5.06], [8.269, 1.963, 10.263], [1.357, 0.852, 7.098], [12.226, 11.403, 2.281], [12.884, 4.305, 13.652], [12.866, 7.562, 1.344], [13.631, 8.071, 5.437], [13.299, 11.47, 12.971], [7.447, 5.194, 7.467], [9.924, 4.879, 2.444], [2.816, 12.741, 13.459], [2.527, 8.982, 0.275], [6.567, 5.587, 11.159], [1.109, 1.391, 10.902], [4.985, 2.5, 13.339], [8.691, 12.959, 2.672], [2.033, 5.395, 2.14], [11.37, 13.327, 7.979], [9.601, 9.564, 13.925], [11.042, 4.868, 5.875], [0.014, 0.677, 0.728], [12.393, 8.326, 9.96], [11.734, 2.472, 8.657], [3.996, 8.235, 4.067], [0.444, 11.747, 9.104], [9.468, 8.424, 3.544], [4.089, 4.148, 5.944], [9.899, 8.336, 7.616], [5.184, 11.655, 2.355]]}}, "run_times": ["a learned potential's quench at 0.5 K/ps in LAMMPS, 4 melts to a run, 4 runs (400 atoms): 4,419 to 5,555 s each on 4 vCPUs (AMD EPYC).", "a learned potential's quench of 6 small cells in LAMMPS (81 atoms): 201 s on 4 vCPUs (AMD EPYC).", "r²SCAN-D3 relaxation, 6 runs (79 to 81 atoms): 110 to 1,562 s each on 16 vCPUs (AMD EPYC, Intel Xeon).", "r²SCAN-D3 single point, 6 runs (79 to 81 atoms): 10 to 27 s each on 16 vCPUs (AMD EPYC, Intel Xeon).", "HSE06 single point, 6 runs (79 to 81 atoms): 26 to 65 s each on 16 vCPUs (AMD EPYC)."]}